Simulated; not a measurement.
{"formula": "CuSiAsS", "space_group": "R3m", "property": "band gap", "method": {"name": "HSE06, without phonons or spin–orbit coupling, but for the values that name the coupling", "program": "dft", "known_error": "In our tests on 80 compounds of Cu or Ag, HSE06 missed the measured gap by 0.35 eV on average, and was usually too narrow."}, "notes": ["Coordinates of k are in the reciprocal axes of the conventional cell."], "values": {"band_gap_eV": 1.0, "gap_type": "indirect", "valence_top_at": "Γ", "conduction_bottom_at": "zone-boundary point k = (0, 0.5, 1)", "least_direct_gap_eV": 1.26, "least_direct_gap_at": "Γ", "band_gap_with_spin_orbit_eV": 0.99}, "structure": {"cell": {"a": 3.774, "c": 18.502}, "sites": [["Cu", "3a", 0, 0, 0], ["Si", "3a", 0, 0, 0.4824], ["As", "3a", 0, 0, 0.8708], ["S", "3a", 0, 0, 0.3686]], "relaxed_in": "r²SCAN", "starting_structure": "a guess, made by putting other elements into another crystal's structure, and relaxing or resizing it with learned potentials"}, "ground_state": {"method": "r²SCAN", "program": "dft", "energy_above_hull_meV_per_atom": 0, "band_gap_eV": 0.39, "magnetic_order": "none"}, "notes_on_the_results": {"notes": ["The gap with spin–orbit coupling is HSE06's, less the 0.01 eV that the coupling takes from the gap in r²SCAN on this structure."]}, "run_times": {"this_property": ["HSE06 single point with band energies (4 atoms, 196 k-points, bands at 1 k-point): 40 s on 16 vCPUs (Intel Xeon).", "HSE06 single point (4 atoms, 196 k-points): 21 s on 16 vCPUs (AMD EPYC).", "r²SCAN+SOC single point with band energies (4 atoms, 196 k-points, with a search for the band edges): 49 s on 4 vCPUs (AMD EPYC).", "Together these used 20 vCPU-minutes.", "Of these, the runs added for a study of the band edges with spin–orbit coupling used 3.3 vCPU-minutes."]}}